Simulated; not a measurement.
{"material": "Pnnm PtO₂(110) on Pnnm RuAs₂(101)", "family": "junctions of semiconductors and insulators", "design": {"substrate": "RuAs2", "film": "PtO2", "fit": 1}, "method": "One abrupt interface between two stoichiometric slabs in vacuum, at 0 K, with the film strained to the substrate. Indices are on the axes of each space group's standard setting. Each crystal was relaxed beforehand in r²SCAN+rVV10 in VASP. The learned potential PET-MAD ranked its faces and endings, and with D3 chose the arrangement, and but for magnetic metals and some other magnets set the film's thinning and inner displacements and each slab's far face, which DFT holds as they are. r²SCAN+rVV10 in our DFT code (PAW, 480 eV, dipole correction) relaxed up to 6 Å on each side of the interface, and the same atoms of each slab alone, for up to three pairs of endings. The values are those of the pair with the highest work of separation less the cost of its two cuts, which is the potential's less what the bare slabs gain in DFT. Band edges are those of the unstrained bulk crystals in HSE06, plus any spin–orbit shift from r²SCAN in VASP, lined up by the atoms' potentials in each slab's middle, and followed to the interface along any field there.", "check_against_measurements": {"summary": "The valence offsets were compared with published measurements on 103 pairs, whatever face was measured, and the conduction offsets on 40, many of them derived from measured gaps. They were 0.91 and 0.93 eV off (root mean square). Half of the valence offsets were within 0.38 eV, but 19 missed by over 1 eV, and the worst by 3.9 eV. Sorted afterwards, those with a face that is said to be made neutral by a partly filled plane, or with a warning of a field, did no better than predicting no change, and those with a gap of over 6 eV were about 1.2 eV off. The work and the dipole are unchecked. About a fifth of the library was added after this comparison: most of its magnets, ordered alloys and semimetals, every crystal of over 24 atoms, and those with Pr, Nd or a noble gas.", "properties": {"valence offset": {"bar": "missed, with a mean error in a change of 0.92 eV, against a bar of 0.35 and 1.76 for predicting no change", "least_change_taken_as_resolved": "0.95 eV"}, "conduction offset": {"bar": "missed, with a mean error in a change of 0.70 eV, against a bar of 0.35 and 1.42 for predicting no change", "least_change_taken_as_resolved": "0.95 eV"}}}, "warnings": ["Nothing tests how far the two crystals would react in time, or whether this interface could be grown. Other faces, endings or oxygen contents can give very different values."], "caution": "Some of these results are doubtful; see the notes after them.", "substrate": {"formula": "RuAs2", "space_group": "Pnnm", "lattice_lengths_A": [5.427, 6.193, 2.992], "face": "(101)", "cells_in_the_ending": 1, "outer_planes_before_relaxing": "As₂, Ru₂ at 0.4 Å, As₂ at 0.9 Å, As₂ at 2.6 Å", "on_the_relaxed_bare_face": "each element's outermost atom lies at a depth of 0.0 Å for As and 0.4 Å for Ru", "hse06_gap_eV": 1.0, "r2scan_rvv10_gap_without_spin_orbit_coupling_eV": 0.62, "spin_orbit_coupling_included": true, "bare_ionisation_energy_eV": 5.31, "bare_electron_affinity_eV": 4.32}, "film": {"formula": "PtO2", "space_group": "Pnnm", "lattice_lengths_A": [4.501, 4.525, 3.154], "face": "(110)", "cells_in_the_ending": 1, "outer_planes_before_relaxing": "O, O at 0.9 Å, Pt₂ at 1.2 Å, O at 1.5 Å", "on_the_relaxed_bare_face": "each element's outermost atom lies at a depth of 0.0 Å for O and 1.2 Å for Pt", "note": "The lattice lengths are the unstrained crystal's, and the bare levels the strained film's.", "hse06_gap_eV": 2.11, "r2scan_rvv10_gap_without_spin_orbit_coupling_eV": 0.87, "spin_orbit_coupling_included": true, "bare_ionisation_energy_eV": 8.23, "bare_electron_affinity_eV": 6.12}, "fit": "2 cells of PtO₂(110) on 1 of RuAs₂(101), with [1-10] along [010], in 38.4 Å² and 138 atoms; the film is strained by −1.8% and −2.9% in the plane and +1.7% along its normal", "values": {"valence_offset_eV": -0.77, "conduction_offset_eV": 0.34, "work_of_separation_J_per_m2": 2.64, "shortest_distance_across_A": 1.87, "interface_dipole_eV": 2.15, "alignment": "straddling (type I), with the lower conduction edge in RuAs₂ and the higher valence edge in RuAs₂"}, "standard_errors": {}, "definitions": {"valence_offset_eV": "The film's valence edge less the substrate's.", "conduction_offset_eV": "The film's conduction edge less the substrate's.", "work_of_separation_J_per_m2": "The energy to part the interface into two relaxed slabs, with the film still strained.", "shortest_distance_across_A": "The shortest distance between an atom of the substrate and one of the film.", "interface_dipole_eV": "How far joining raises the film's levels against the substrate's, from where a common vacuum level puts them."}, "search": ["the learned potential PET-MAD, with D3's dispersion, relaxed 30 placings, and has a work of separation of 2.63 J/m² for this one", "RuAs₂ ends, before relaxing and in one cell of its face, in As₂, Ru₂ at 0.4 Å, As₂ at 0.9 Å, As₂ at 2.6 Å", "PtO₂ ends, before relaxing and in one cell of its face, in O, O at 0.9 Å, Pt₂ at 1.2 Å, O at 1.5 Å"], "other_endings": [], "bonding": "shortest distance across 1.87 Å (O–As, the film's atom first); contacts within 1.17 times their covalent radii and 0.7 Å of both atoms' shortest: O–As 2.6 per nm² at 1.87 Å, O–Ru 2.6 per nm² at 2.07 Å, Pt–As 2.6 per nm² at 2.45 Å, Pt–Ru 2.6 per nm² at 3.01 Å", "structure": {"cell_A": [[6.193, 0.0, 0.0], [0.0, 6.197, 0.0], [0.0, 0.0, 60.48]], "symbols": "As As Ru Ru As As As As Ru Ru As As As As Ru Ru As As As As Ru Ru As As As As Ru Ru As As As As Ru Ru As As As As Ru Ru As As As As Ru Ru As As As As Ru Ru As As O O Pt Pt O O O O Pt Pt O O O O Pt Pt O O O O Pt Pt O O O O Pt Pt O O O O Pt Pt O O O O Pt Pt O O O O Pt Pt O O O O Pt Pt O O O O Pt Pt O O O O Pt Pt O O O O Pt Pt O O O O Pt Pt O O O O Pt Pt O O", "substrate_atoms": 54, "positions_from_the_learned_potential_A": [[2.25, 4.58, 7.7], [0.85, 1.48, 7.71], [0.07, 5.45, 8.18], [3.03, 2.35, 8.18], [3.94, 0.09, 8.29], [5.35, 3.19, 8.29], [2.27, 3.12, 10.27], [0.83, 0.02, 10.27], [6.18, 3.92, 10.7], [3.11, 0.82, 10.7], [3.94, 4.77, 11.1], [5.35, 1.67, 11.1], [2.27, 1.66, 12.85], [0.83, 4.76, 12.85], [0.0, 2.47, 13.29], [3.1, 5.57, 13.29], [3.92, 3.28, 13.74], [5.37, 0.18, 13.74], [2.27, 0.21, 15.47], [0.83, 3.31, 15.47], [0.0, 1.02, 15.91], [3.1, 4.12, 15.91], [3.92, 1.83, 16.36], [5.37, 4.93, 16.36], [2.27, 4.97, 18.09], [0.83, 1.87, 18.09], [0.0, 5.78, 18.53], [3.1, 2.68, 18.53], [3.92, 0.39, 18.98], [5.37, 3.49, 18.98], [2.27, 3.52, 20.71], [0.83, 0.42, 20.71], [0.0, 4.33, 21.15], [3.1, 1.23, 21.15], [3.92, 5.14, 21.6], [5.37, 2.04, 21.6], [2.27, 2.08, 23.33], [0.83, 5.18, 23.33], [0.0, 2.89, 23.77], [3.1, 5.99, 23.77], [3.92, 3.7, 24.22], [5.37, 0.6, 24.22], [2.29, 0.62, 25.97], [0.83, 3.73, 25.94], [0.02, 1.45, 26.36], [3.1, 4.55, 26.39], [3.94, 2.28, 26.87], [5.37, 5.38, 26.83], [2.25, 5.3, 28.68], [0.91, 2.22, 28.52], [6.17, 0.01, 28.91], [3.18, 3.07, 29.0], [3.87, 0.73, 29.56], [5.44, 3.87, 29.33], [0.62, 3.51, 52.78], [4.58, 5.05, 52.05], [3.41, 3.5, 51.6], [0.32, 5.06, 51.58], [2.23, 5.05, 51.24], [6.19, 3.51, 50.31], [3.73, 3.51, 49.56], [1.49, 5.05, 48.7], [0.31, 3.51, 48.34], [3.41, 5.06, 48.33], [5.33, 5.06, 47.97], [3.11, 3.51, 47.09], [0.6, 3.51, 46.33], [4.58, 5.06, 45.46], [3.4, 3.51, 45.09], [0.3, 5.06, 45.09], [2.21, 5.06, 44.72], [0.0, 3.51, 43.84], [3.68, 3.51, 43.09], [1.47, 5.06, 42.22], [0.29, 3.51, 41.84], [3.38, 5.06, 41.84], [5.3, 5.06, 41.47], [3.08, 3.51, 40.6], [0.57, 3.51, 39.84], [4.55, 5.06, 38.97], [3.37, 3.51, 38.6], [0.27, 5.06, 38.6], [2.18, 5.06, 38.23], [6.16, 3.51, 37.35], [3.65, 3.51, 36.59], [1.45, 5.06, 35.71], [0.27, 3.51, 35.36], [3.36, 5.06, 35.35], [5.28, 5.06, 34.97], [3.14, 3.51, 34.12], [0.62, 3.49, 33.39], [4.59, 5.06, 32.37], [3.42, 3.51, 31.89], [0.35, 5.07, 32.17], [2.24, 5.08, 31.56], [0.17, 3.55, 30.91], [0.62, 0.41, 52.78], [4.58, 1.96, 52.05], [3.41, 0.41, 51.6], [0.32, 1.96, 51.58], [2.23, 1.96, 51.24], [6.19, 0.41, 50.31], [3.73, 0.41, 49.56], [1.49, 1.96, 48.7], [0.31, 0.41, 48.34], [3.41, 1.96, 48.33], [5.33, 1.96, 47.97], [3.11, 0.41, 47.09], [0.6, 0.41, 46.33], [4.58, 1.96, 45.46], [3.4, 0.41, 45.09], [0.3, 1.96, 45.09], [2.21, 1.96, 44.72], [0.0, 0.41, 43.84], [3.68, 0.41, 43.09], [1.47, 1.96, 42.22], [0.29, 0.41, 41.84], [3.38, 1.96, 41.84], [5.3, 1.96, 41.47], [3.08, 0.41, 40.6], [0.57, 0.41, 39.84], [4.55, 1.96, 38.97], [3.37, 0.41, 38.6], [0.27, 1.96, 38.6], [2.18, 1.96, 38.23], [6.16, 0.41, 37.35], [3.65, 0.41, 36.59], [1.45, 1.96, 35.72], [0.27, 0.41, 35.36], [3.36, 1.96, 35.35], [5.28, 1.96, 34.98], [3.13, 0.4, 34.11], [0.64, 0.43, 33.38], [4.58, 1.98, 32.39], [3.44, 0.42, 31.96], [0.32, 1.95, 32.13], [2.22, 1.96, 31.58], [0.18, 0.37, 30.9]], "relaxed_positions_A": [[2.25, 4.58, 7.7], [0.85, 1.48, 7.71], [0.07, 5.45, 8.18], [3.03, 2.35, 8.18], [3.94, 0.09, 8.29], [5.35, 3.19, 8.29], [2.27, 3.12, 10.27], [0.83, 0.02, 10.27], [6.18, 3.92, 10.7], [3.11, 0.82, 10.7], [3.94, 4.77, 11.1], [5.35, 1.67, 11.1], [2.27, 1.66, 12.85], [0.83, 4.76, 12.85], [0.0, 2.47, 13.29], [3.1, 5.57, 13.29], [3.92, 3.28, 13.74], [5.37, 0.18, 13.74], [2.27, 0.21, 15.47], [0.83, 3.31, 15.47], [0.0, 1.02, 15.91], [3.1, 4.12, 15.91], [3.92, 1.83, 16.36], [5.37, 4.93, 16.36], [2.27, 4.97, 18.09], [0.83, 1.87, 18.09], [0.0, 5.78, 18.53], [3.1, 2.68, 18.53], [3.92, 0.39, 18.98], [5.37, 3.49, 18.98], [2.27, 3.52, 20.71], [0.83, 0.42, 20.71], [0.0, 4.33, 21.15], [3.1, 1.23, 21.15], [3.92, 5.14, 21.6], [5.37, 2.04, 21.6], [2.27, 2.08, 23.33], [0.83, 5.18, 23.33], [0.0, 2.89, 23.77], [3.1, 5.99, 23.77], [3.92, 3.7, 24.22], [5.37, 0.6, 24.22], [2.26, 0.6, 25.97], [0.82, 3.72, 25.94], [-0.01, 1.43, 26.37], [3.08, 4.53, 26.4], [3.9, 2.25, 26.88], [5.35, 5.35, 26.81], [2.24, 5.29, 28.66], [0.85, 2.22, 28.49], [6.14, 0.01, 28.9], [3.1, 3.03, 29.04], [3.87, 0.71, 29.54], [5.39, 3.88, 29.36], [0.73, 3.57, 52.75], [4.69, 5.12, 52.02], [3.52, 3.57, 51.57], [0.43, 5.12, 51.56], [2.34, 5.12, 51.21], [6.3, 3.57, 50.29], [3.84, 3.57, 49.53], [1.6, 5.12, 48.68], [0.42, 3.57, 48.32], [3.52, 5.12, 48.31], [5.43, 5.12, 47.94], [3.22, 3.57, 47.07], [0.71, 3.57, 46.31], [4.69, 5.12, 45.44], [3.51, 3.57, 45.06], [0.41, 5.12, 45.06], [2.32, 5.12, 44.7], [0.11, 3.57, 43.82], [3.79, 3.57, 43.06], [1.58, 5.12, 42.19], [0.4, 3.57, 41.82], [3.49, 5.12, 41.82], [5.4, 5.12, 41.45], [3.19, 3.57, 40.57], [0.68, 3.57, 39.81], [4.66, 5.12, 38.95], [3.48, 3.57, 38.57], [0.38, 5.12, 38.57], [2.29, 5.12, 38.2], [6.27, 3.57, 37.33], [3.76, 3.57, 36.57], [1.54, 5.12, 35.71], [0.37, 3.57, 35.34], [3.46, 5.12, 35.34], [5.39, 5.12, 34.96], [3.16, 3.57, 34.12], [0.67, 3.56, 33.37], [4.65, 5.14, 32.45], [3.51, 3.58, 31.96], [0.4, 5.14, 32.17], [2.3, 5.12, 31.59], [0.21, 3.62, 30.91], [0.73, 0.47, 52.75], [4.69, 2.02, 52.02], [3.52, 0.47, 51.57], [0.43, 2.02, 51.56], [2.34, 2.02, 51.21], [6.3, 0.47, 50.29], [3.84, 0.47, 49.53], [1.6, 2.02, 48.68], [0.42, 0.47, 48.32], [3.52, 2.02, 48.31], [5.43, 2.02, 47.94], [3.22, 0.47, 47.07], [0.71, 0.47, 46.31], [4.69, 2.02, 45.44], [3.51, 0.47, 45.06], [0.41, 2.02, 45.06], [2.32, 2.02, 44.7], [0.11, 0.47, 43.82], [3.79, 0.47, 43.06], [1.58, 2.02, 42.19], [0.4, 0.47, 41.82], [3.49, 2.02, 41.82], [5.4, 2.02, 41.45], [3.19, 0.47, 40.57], [0.68, 0.47, 39.81], [4.66, 2.02, 38.95], [3.48, 0.47, 38.57], [0.38, 2.02, 38.57], [2.29, 2.02, 38.2], [6.27, 0.47, 37.33], [3.76, 0.47, 36.57], [1.54, 2.02, 35.72], [0.37, 0.47, 35.34], [3.46, 2.02, 35.34], [5.38, 2.02, 34.97], [3.21, 0.47, 34.11], [0.73, 0.49, 33.36], [4.64, 2.02, 32.45], [3.5, 0.49, 31.95], [0.38, 2.02, 32.12], [2.29, 2.06, 31.55], [0.26, 0.43, 30.9]], "largest_force_eV_per_A": 0.071}, "notes_on_the_results": {"warnings": ["Alone, the slab of RuAs₂ has states deep in its gap, as a face that isn't fully reconstructed does. Its bare levels, the dipole and the work may therefore be far from a real surface's, and so may the line-up where the crystals hardly bond.", "Alone, the slab of PtO₂ has states deep in its gap, as a face that isn't fully reconstructed does. Its bare levels, the dipole and the work may therefore be far from a real surface's, and so may the line-up where the crystals hardly bond.", "The joined cell has next to no gap in r²SCAN, so the offsets depend on how the states there are filled."]}, "run_times": ["structure search with the learned potential PET-MAD and D3 (138 atoms): 379 s on 16 vCPUs (AMD EPYC).", "r²SCAN+rVV10 potentials and edges of a bulk crystal in our DFT code, 2 runs (6 atoms): 5 to 9 s each on 16 vCPUs (AMD EPYC).", "HSE06 band edges of a bulk crystal in our DFT code, 2 runs (6 atoms): 6 to 8 s each on 16 vCPUs (AMD EPYC).", "r²SCAN+rVV10 relaxation of a slab in our DFT code, 3 runs (54 to 138 atoms): 182 to 1,118 s each on 16 vCPUs (AMD EPYC, Intel Xeon).", "r²SCAN+rVV10 single point of a slab in our DFT code, 3 runs (54 to 138 atoms): 51 to 420 s each on 16 vCPUs (AMD EPYC, Intel Xeon)."]}